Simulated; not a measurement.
{"series": "Adsorption of SiH2I2 on wurtzite ZnO(10-10)", "what_changes": "how the surface is ended", "about": "These values are gathered from the members' own records, and the series may have further members that aren't given here. A pair of members is compared in the methods that have both. The methods disagree on it if two put it in opposite orders, each by more than any stated margin, and it's otherwise too close to tell if one is within that margin. Signs are counted likewise. A percentage is null where the mean size is within the margin. Agreement between methods doesn't show that they're right.", "quantities": [{"quantity": "adsorption energy, in eV", "methods_and_checks": ["Plane-wave PAW DFT, with one adsorbate in a periodic slab's cell. A learned potential proposed the poses, r²SCAN+rVV10 relaxed the best, and the other functionals took its lowest structure, which they relaxed again on metals and left as it was elsewhere, so another form may be lower in them. Each value is for the lowest structure found in which the adsorbate stays whole, counted from the clean slab and the free adsorbate, and is negative for binding. A member that reacted in every start, or in effect in its lowest structure, is missing. Reactions weren't searched for and no barrier was calculated, so a member with no remark on a lower product may be only metastable too. Members can also differ in their cell, as each one's coverage shows, and unlike surfaces in their slab's thickness and in how fully they're ended."], "members": [{"member": "bare wurtzite ZnO(10-10)", "note": "0.7 per nm²; I bonded to the surface's Zn at 2.87 Å; the search also met a lower product of a reaction, at -3.29 eV in r²SCAN+rVV10; its class is unchecked against measurements", "r²SCAN+rVV10": -1.1, "rev-vdW-DF2": -0.93, "RPBE-D3": -0.97, "HSE06-D3": -1.26, "ωB97M-V": -1.07}, {"member": "fluorinated wurtzite ZnO(10-10), with 11.9 F per nm²", "note": "0.7 per nm²; no bond to the surface; counted from a metastable form of the clean slab; the search also met a lower product of a reaction, at -2.00 eV in r²SCAN+rVV10; its class is unchecked against measurements", "r²SCAN+rVV10": -0.68, "rev-vdW-DF2": -0.51, "RPBE-D3": -0.5, "HSE06-D3": -0.78, "ωB97M-V": -0.69}, {"member": "hydroxylated wurtzite ZnO(10-10), with 3.0 terminal OH, 3.0 bridging OH and 3.0 H₂O per nm²", "note": "0.7 per nm²; Si bonded to the surface's O at 1.68 Å, hydrogen-bonded; the search also met a lower product of a reaction, at -2.06 eV in r²SCAN+rVV10; its class is unchecked against measurements", "r²SCAN+rVV10": -1.36, "rev-vdW-DF2": -1.01, "RPBE-D3": -1.03, "HSE06-D3": -1.49, "ωB97M-V": -1.36}], "agreement": {"margin": 0.05, "all methods": {"on_each_member's_sign": {"agree": 3, "disagree": 0}, "on_each_pair's_order": {"agree": 3, "disagree": 0}}, "rev-vdW-DF2 against r²SCAN+rVV10": {"on_each_member's_sign": {"agree": 3, "disagree": 0}, "on_each_pair's_order": {"agree": 3, "disagree": 0}, "mean_difference": 0.23, "mean_absolute_difference_as_percent_of_the_mean_size": 22.0, "mean_absolute_difference_in_changes_between_members_as_percent_of_their_mean_size": 26.5}, "RPBE-D3 against r²SCAN+rVV10": {"on_each_member's_sign": {"agree": 3, "disagree": 0}, "on_each_pair's_order": {"agree": 3, "disagree": 0}, "mean_difference": 0.213, "mean_absolute_difference_as_percent_of_the_mean_size": 20.4, "mean_absolute_difference_in_changes_between_members_as_percent_of_their_mean_size": 29.4}, "HSE06-D3 against r²SCAN+rVV10": {"on_each_member's_sign": {"agree": 3, "disagree": 0}, "on_each_pair's_order": {"agree": 3, "disagree": 0}, "mean_difference": -0.13, "mean_absolute_difference_as_percent_of_the_mean_size": 12.4, "mean_absolute_difference_in_changes_between_members_as_percent_of_their_mean_size": 8.8}, "ωB97M-V against r²SCAN+rVV10": {"on_each_member's_sign": {"agree": 3, "disagree": 0}, "on_each_pair's_order": {"agree": 3, "disagree": 0}, "mean_difference": 0.00667, "mean_absolute_difference_as_percent_of_the_mean_size": 1.3, "mean_absolute_difference_in_changes_between_members_as_percent_of_their_mean_size": 5.9}}}]}